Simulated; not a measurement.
{"formula": "Na2B2S7", "space_group": "C2/c", "property": "Bader charges", "method": {"name": "r²SCAN, with Bader's analysis of the density", "program": "our DFT code", "known_error": "In our tests on over 100 crystals, our DFT code's and VASP's mean charges of an element differed by 0.01 e in the median, and by about 0.3 e at most, in perchlorates, where our DFT code's match a calculation with all the electrons."}, "notes": ["Sites are numbered by element in the order of the structure's list, and are given only where an element's atoms differ by 0.05 e or more.", "A Bader charge is not an oxidation state: in a salt it's usually smaller, and in an alloy it also counts how the atoms share the space.", "Our own script averages the atoms' charges, and gives any maximum of the density on a bond between two like atoms of a non-metal or metalloid to those atoms.", "The remaining notes are on the crystal's structure and ground state.", "The gap in r²SCAN is typically 20 to 30% too narrow, by our tests."], "structure": {"cell": {"a": 14.122, "b": 6.433, "c": 11.287, "beta": 120.62}, "sites": [["Na", "8f", 0.1052, 0.2292, 0.0352], ["B", "8f", 0.1177, 0.2845, 0.351], ["S", "4e", 0, 0.4774, 0.25], ["S", "8f", 0.0813, 0.0112, 0.2729], ["S", "8f", 0.1296, 0.3097, 0.5262], ["S", "8f", 0.2399, 0.3834, 0.3389]], "relaxed_in": "r²SCAN", "starting_structure": "a guess, made by putting other elements into another crystal's structure, and relaxing or resizing it with learned potentials"}, "values": {"mean_charges_e": {"Na": 0.89, "B": 1.66, "S": -0.73}, "charges_of_unlike_sites_e": {"S1": -1.09, "S2": -0.65, "S3": -0.68, "S4": -0.67}, "mean_basin_volumes_Å3": {"Na": 10.7, "B": 3.4, "S": 27.3}}, "ground_state": {"method": "r²SCAN", "program": "our DFT code", "energy_above_hull_meV_per_atom": 1, "magnetic_order": "none"}, "run_times": {"this_property": ["Our DFT code, r²SCAN single point with Bader charges (22 atoms, 100 k-points): 11 s on 16 vCPUs (AMD EPYC)."]}}